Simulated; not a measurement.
{"subject": "Segregation of Mg to the Σ11 (332)[1-10] symmetric tilt boundary of Cu (fcc)", "series": ["Guests at the Σ11 (332)[1-10] symmetric tilt boundary of Cu (fcc), in which the guest changes", "Mg at the grain boundaries of Cu (fcc), in which the boundary changes", "Mg at the Σ11 (332)[1-10] symmetric tilt boundary of fcc metals, in which the host changes"], "method": "Plane-wave PAW r²SCAN, at a cutoff of 450 eV, with no spin–orbit coupling, zero-point energy or entropy. The periodic cell has 248 sites and one guest for every 1.20 nm² of the boundary, 10.1 Å from its images. Its size is fixed, and its second boundary, whose atoms are held, is 12.1 Å away. The learned potential PET-MAD proposed forms at the boundary from 25 starts. r²SCAN relaxed 7 of those forms, mostly the likeliest to be lowest. The perfect crystal, in a cell of 108 sites, was searched likewise. The starts had the guest both on sites and in holes, and an atom that it replaces goes to the perfect crystal. A guest beside a vacancy wasn't tried, and a large one may lie lower there. Relaxations ran to 0.015 eV/Å, looser than the program's default, on 4 k-points with a Gaussian smearing of 0.25 eV. Each energy is a single point on 21 k-points, at a smearing of 0.15 eV, with a search for lower electronic states, extrapolated to no smearing. In those the program solves a few k-points and interpolates to the rest, which isn't its default, and the search's trials take a coarser mesh. The other cells' meshes are about as dense. The other methods are such single points on r²SCAN's lowest structures, scaled to their own volume of Cu: PBEsol (360 eV, lengths × 0.9964) and RPBE (360 eV, lengths × 1.0269). Neighbours are an element's atoms up to 1.25 times as far as its nearest. A segregation energy is a form's energy less that of the guest's lowest form in the perfect crystal, so a negative one means that the boundary binds it. Whether the guest would dissolve or precipitate isn't tested.", "known_errors": "In our tests on 14 cases in metals, twice the area moved the lowest segregation energy by 0.04 eV on average (6% of the mean size, and at most 0.20 eV), and the change in the work of separation by 0.05 eV on average (5% of the mean size, and at most 0.39 eV). Harder searches on other potentials found a form over 0.05 eV lower, in the bulk or at the boundary, in none of 40 random cases, and on the faces in 1 of 40.", "lab_check": "This sort missed its lab check, of segregation energies in metals. Differences between guests' enthalpies in one metal were off by 0.43 eV, or 139% of their measured size. The median of three of our higher-energy boundaries stood for a polycrystal. Ours is the lowest site's energy at 0 K, while a measurement is made hot, and averages over many sites.", "clean_boundary": {"method": "r²SCAN", "crystal": "fcc", "sigma": 11, "disorientation_deg": 50.48, "energy_J_m2": 0.771, "excess_volume_A": 0.24, "work_of_separation_J_m2": 2.65, "roomiest_hole_radius_A": 2.02, "roomiest_hole_radius_in_the_bulk_A": 1.79, "repeat_in_coincidence_cells": 1, "found_by": "A search of 1,352 trials on interatomic potentials, ranked by the learned PET-MAD, varied the grains' slide, the boundary's number of atoms and its repeat, at the crystal's composition. r²SCAN relaxed the lowest candidates, and this is the lowest of those that ended soundly, or the simplest that ties with it."}, "in_the_perfect_crystal": [{"form": "in place of Cu", "r²SCAN": {"site_without_the_guest": {"neighbours": "12 Cu at a mean 2.53 Å", "Voronoi_volume_A3": 11.4}, "guest_to_neighbours_A": {"Cu": [2.58, 2.58, 2.58, 2.58, 2.58, 2.58, 2.58, 2.58, 2.58, 2.58, 2.58, 2.58]}, "guest_Voronoi_volume_A3": 12.2, "largest_move_of_the_host_A": 0.05, "guest_Bader_charge_e": 1.59}}], "at_the_boundary": [{"form": "in place of Cu, 1.5 Å from the plane (the roomiest site)", "such_places_per_nm2": 6.67, "r²SCAN": {"site_without_the_guest": {"neighbours": "12 Cu at a mean 2.63 Å", "Voronoi_volume_A3": 12.9}, "guest_to_neighbours_A": {"Cu": [2.57, 2.57, 2.59, 2.59, 2.63, 2.63, 2.71, 2.71, 2.82, 2.82, 2.83, 2.95, 2.99]}, "guest_Voronoi_volume_A3": 13.9, "largest_move_of_the_host_A": 0.12, "guest_Bader_charge_e": 1.58, "segregation_energy_eV": -0.48}}, {"form": "in place of Cu, 1.1 Å from the plane", "such_places_per_nm2": 6.67, "r²SCAN": {"site_without_the_guest": {"neighbours": "11 Cu at a mean 2.56 Å", "Voronoi_volume_A3": 12.4}, "guest_to_neighbours_A": {"Cu": [2.4, 2.55, 2.55, 2.62, 2.62, 2.69, 2.69, 2.76, 2.76, 2.79, 2.8]}, "guest_Voronoi_volume_A3": 13.9, "largest_move_of_the_host_A": 0.26, "guest_Bader_charge_e": 1.59, "segregation_energy_eV": -0.32}}, {"form": "in place of Cu, 3.6 Å from the plane", "such_places_per_nm2": 6.67, "r²SCAN": {"site_without_the_guest": {"neighbours": "12 Cu at a mean 2.56 Å", "Voronoi_volume_A3": 11.9}, "guest_to_neighbours_A": {"Cu": [2.51, 2.55, 2.55, 2.59, 2.59, 2.68, 2.68, 2.71, 2.71, 2.74, 2.74, 2.78, 3.09]}, "guest_Voronoi_volume_A3": 13.1, "largest_move_of_the_host_A": 0.24, "guest_Bader_charge_e": 1.59, "segregation_energy_eV": -0.23}}, {"form": "in place of Cu, 0.7 Å from the plane", "such_places_per_nm2": 6.67, "r²SCAN": {"site_without_the_guest": {"neighbours": "12 Cu at a mean 2.55 Å", "Voronoi_volume_A3": 11.8}, "guest_to_neighbours_A": {"Cu": [2.57, 2.57, 2.58, 2.58, 2.61, 2.61, 2.62, 2.66, 2.66, 2.7, 2.71, 2.71]}, "guest_Voronoi_volume_A3": 13.0, "largest_move_of_the_host_A": 0.18, "guest_Bader_charge_e": 1.58, "segregation_energy_eV": -0.17}}, {"form": "in place of Cu, 3.3 Å from the plane", "such_places_per_nm2": 6.67, "r²SCAN": {"site_without_the_guest": {"neighbours": "12 Cu at a mean 2.54 Å", "Voronoi_volume_A3": 11.5}, "guest_to_neighbours_A": {"Cu": [2.56, 2.56, 2.58, 2.58, 2.58, 2.6, 2.6, 2.61, 2.61, 2.63, 2.65, 2.65]}, "guest_Voronoi_volume_A3": 12.4, "largest_move_of_the_host_A": 0.13, "guest_Bader_charge_e": 1.59, "segregation_energy_eV": -0.07}}, {"form": "in place of Cu, 1.4 Å from the plane", "such_places_per_nm2": 6.67, "r²SCAN": {"site_without_the_guest": {"neighbours": "12 Cu at a mean 2.54 Å", "Voronoi_volume_A3": 11.5}, "guest_to_neighbours_A": {"Cu": [2.51, 2.54, 2.55, 2.57, 2.57, 2.58, 2.58, 2.61, 2.65, 2.65, 2.75, 2.76]}, "guest_Voronoi_volume_A3": 12.5, "largest_move_of_the_host_A": 0.19, "guest_Bader_charge_e": 1.58, "segregation_energy_eV": -0.05}}, {"form": "in place of Cu, 3.0 Å from the plane (the tightest site)", "such_places_per_nm2": 6.67, "r²SCAN": {"site_without_the_guest": {"neighbours": "12 Cu at a mean 2.53 Å", "Voronoi_volume_A3": 11.4}, "guest_to_neighbours_A": {"Cu": [2.56, 2.56, 2.57, 2.57, 2.58, 2.58, 2.58, 2.6, 2.6, 2.61, 2.61, 2.64]}, "guest_Voronoi_volume_A3": 12.3, "largest_move_of_the_host_A": 0.12, "guest_Bader_charge_e": 1.59, "segregation_energy_eV": 0.0}}], "lowest_form": {"segregation_energy_eV": {"r²SCAN": -0.48, "PBEsol": -0.51, "RPBE": -0.41}, "agreement": "The methods agree on the sign. In r²SCAN, PBEsol and RPBE the boundary binds the guest. They span 0.10 eV, or 20% of the largest."}, "cohesion": {"method": "The cell is parted at the weakest cut that was found for the clean boundary (others may be as weak) by 13 Å of vacuum, with a dipole correction, and relaxed. The change in the work of separation is the guest's energy on the faces less that in its lowest form at the boundary (Rice and Wang's measure), so a positive one strengthens it and a negative one embrittles it. This is ideal brittle parting, with no plasticity, and it matters only as far as the guest gathers there. r²SCAN relaxed 4 of the potential's forms on the faces.", "lab_check": "This sort passed its lab check, of the sign of a guest's effect on cohesion in metals. Most of those measurements are loose, and the size of the change is unchecked.", "with_the_guest_in_its_lowest_form_on_or_just_under_either_face": {"form": "in place of Cu, 0.4 Å beyond the outermost plane of a face", "r²SCAN": {"site_without_the_guest": {"neighbours": "7 Cu at a mean 2.48 Å"}, "guest_off_that_site_A": 0.44, "guest_to_neighbours_A": {"Cu": [2.64, 2.64, 2.64, 2.65, 2.73, 2.74, 2.79]}, "largest_move_of_the_host_A": 0.08, "guest_Bader_charge_e": 1.42, "change_in_work_function_eV": -0.18, "segregation_energy_eV": -0.75}, "change_in_work_of_separation_eV_per_guest": {"r²SCAN": -0.27, "PBEsol": -0.3, "RPBE": -0.01}, "at_this_coverage": {"r²SCAN": {"J_m2": -0.04, "percent_of_the_clean_work": -1.4}}, "agreement": "In r²SCAN and PBEsol it lowers the work of separation of the boundary. In RPBE the value is within 0.05 eV of zero. They span 0.29 eV, or 97% of the largest."}, "with_the_guest_left_where_that_cut_finds_it": {"form": "in place of Cu, 0.7 Å beneath the outermost plane of a face, though open to the vacuum", "r²SCAN": {"site_without_the_guest": {"neighbours": "9 Cu at a mean 2.52 Å"}, "guest_off_that_site_A": 0.7, "guest_to_neighbours_A": {"Cu": [2.62, 2.62, 2.66, 2.66, 2.67, 2.67, 3.06, 3.06, 3.13, 3.19]}, "largest_move_of_the_host_A": 0.08, "guest_Bader_charge_e": 1.49, "change_in_work_function_eV": -0.09, "segregation_energy_eV": -0.7}, "change_in_work_of_separation_eV_per_guest": {"r²SCAN": -0.22, "PBEsol": -0.23, "RPBE": -0.02}, "at_this_coverage": {"r²SCAN": {"J_m2": -0.03, "percent_of_the_clean_work": -1.1}}, "agreement": "In r²SCAN and PBEsol it lowers the work of this parting, which isn't the easiest. In RPBE the value is within 0.05 eV of zero. They span 0.21 eV, or 91% of the largest."}}, "structure": {"about": "The lowest form at the boundary, relaxed in r²SCAN, in Å, from the guest outwards. The boundary is normal to z.", "cell": [[10.113, 0.0, 0.0], [5.057, 11.859, 0.0], [0.0, 0.0, 24.108]], "atoms": "Mg 0.00 0.00 0.00; Cu -1.30 -1.96 -1.04; Cu 1.30 -1.96 -1.04; Cu 2.59 0.11 -0.11; Cu -2.59 0.11 -0.11; Cu -1.29 0.87 2.12; Cu 1.29 0.87 2.12; Cu -1.29 2.38 -0.02; Cu 1.29 2.38 -0.02; Cu 1.28 1.20 -2.20; Cu -1.27 1.20 -2.20; Cu 0.00 -1.27 2.53; Cu 0.00 -0.87 -2.81; Cu 0.00 -2.88 0.79; Cu 0.00 2.99 1.99; Cu 2.52 -1.25 2.45; Cu -2.52 -1.25 2.45; Cu -2.53 -0.86 -2.81; Cu 2.53 -0.86 -2.81; Cu 0.00 3.41 -1.90; Cu 2.53 -2.91 0.79; Cu -2.53 -2.91 0.79; Cu 0.00 -4.11 -1.31; Cu -3.80 -1.88 -0.99; Cu 3.80 -1.88 -0.99; Cu -3.80 0.85 2.05; Cu 3.80 0.85 2.05; Cu -2.54 3.02 1.99; Cu 2.54 3.02 1.99; Cu 3.80 2.37 -0.02; Cu -3.80 2.37 -0.02; Cu 0.00 1.86 4.12; Cu 3.80 1.19 -2.19; Cu -3.80 1.20 -2.19; Cu -1.27 -0.29 4.41; Cu 1.27 -0.29 4.41; Cu -1.26 -3.04 -3.26; Cu 1.27 -3.04 -3.26; Cu -2.53 3.42 -1.91; Cu 2.54 3.42 -1.91; Cu 0.00 4.67 0.34; Cu 1.26 -3.56 2.80; Cu -1.26 -3.56 2.80; Cu 0.00 2.29 -4.14; Cu -1.26 0.18 -4.65; Cu 1.27 0.18 -4.65; Cu -2.54 -4.12 -1.31; Cu 2.55 -4.12 -1.31; Cu 5.06 0.11 -0.10; Cu -2.54 1.87 4.11; Cu 2.54 1.87 4.11; Cu -1.26 -5.08 0.74; Cu 1.26 -5.08 0.74; Cu -2.53 4.68 0.33; Cu 2.54 4.68 0.33; Cu 0.00 -2.51 4.71; Cu -2.53 2.29 -4.14; Cu 2.53 2.29 -4.14; Cu 0.00 -1.94 -5.16; Cu -1.26 4.07 3.75; Cu 1.26 4.07 3.75; Cu -5.06 -1.26 2.46; Cu -3.79 -0.29 4.37; Cu 3.79 -0.29 4.37; Cu -3.79 -3.02 -3.23; Cu -5.05 -0.86 -2.81; Cu 2.53 -2.49 4.69; Cu -2.53 -2.49 4.69; Cu -5.06 -2.92 0.79; Cu -3.79 -3.55 2.80; Cu -1.26 5.61 -1.59; Cu 1.26 5.61 -1.59; Cu -3.79 0.18 -4.65; Cu 3.79 0.18 -4.64; Cu -1.26 4.47 -3.82; Cu 1.26 4.48 -3.82; Cu -2.53 -1.93 -5.15; Cu 2.53 -1.93 -5.15; Cu 5.06 3.02 1.99; Cu 0.00 -5.21 -3.54; Cu 0.00 0.75 6.33; Cu -3.79 -5.09 0.75; Cu 5.06 3.42 -1.91; Cu 0.00 -5.80 2.88; Cu 0.00 1.22 -6.48; Cu -5.05 -4.10 -1.31; Cu 3.80 4.08 3.76; Cu 5.06 1.86 4.10; Cu -2.53 -5.20 -3.53; Cu 2.53 -5.20 -3.53; Cu -1.26 2.94 6.02; Cu 1.27 2.94 6.02; Cu -2.53 0.75 6.32; Cu 2.53 0.75 6.32; Cu -1.26 -1.44 6.61; Cu 1.27 -1.44 6.61; Cu 5.06 4.68 0.32; Cu 5.06 2.29 -4.13; Cu -2.53 -5.80 2.88; Cu 2.53 -5.80 2.88; Cu 3.79 5.62 -1.60; Cu -1.26 -4.13 -5.47; Cu 1.27 -4.13 -5.47; Cu -1.26 -4.73 4.97; Cu 1.27 -4.73 4.97; Cu 3.79 4.48 -3.83; Cu -1.26 3.37 -6.05; Cu 1.26 3.37 -6.05; Cu -2.53 1.22 -6.48; Cu 2.53 1.22 -6.48; Cu -1.26 -0.83 -7.09; Cu 1.27 -0.83 -7.09; Cu -5.06 -2.49 4.68; Cu -5.05 -1.93 -5.15; Cu 0.00 5.08 5.58; Cu -3.79 2.94 6.02; Cu 3.80 2.94 6.02; Cu -6.32 -3.02 -3.23; Cu -3.79 -1.43 6.60; Cu 3.79 -1.43 6.60; Cu -6.32 -3.55 2.80; Cu 0.00 -3.64 6.92; Cu -3.79 -4.13 -5.45; Cu -3.79 -4.72 4.97; Cu 3.79 3.37 -6.06; Cu -2.52 5.08 5.58; Cu 2.53 5.08 5.58; Cu 0.00 5.55 -5.74; Cu 0.00 -3.07 -7.38; Cu -5.05 -5.20 -3.53; Cu -3.79 -0.83 -7.09; Cu 3.79 -0.83 -7.09; Cu 5.06 0.75 6.31; Cu -6.32 -5.09 0.75; Cu -2.53 -3.63 6.91; Cu 2.53 -3.63 6.91; Cu -5.05 -5.80 2.89; Cu 5.06 1.22 -6.48; Cu -2.53 -3.07 -7.37; Cu 2.53 -3.07 -7.37; Cu -2.53 5.55 -5.75; Cu 2.53 5.55 -5.75; Cu 6.32 4.08 3.76; Cu -1.26 1.82 8.24; Cu 1.27 1.82 8.24; Cu 0.00 -0.37 8.53; Cu 6.33 5.62 -1.60; Cu 6.32 4.48 -3.83; Cu -1.26 2.23 -8.30; Cu 1.27 2.23 -8.30; Cu 0.00 4.01 7.93; Cu -2.53 -0.37 8.53; Cu 2.53 -0.37 8.53; Cu 5.06 5.09 5.59; Cu 0.00 4.45 -7.97; Cu 0.00 0.25 -9.17; Cu 2.53 4.01 7.93; Cu -2.53 4.01 7.93; Cu -3.79 1.82 8.24; Cu 3.80 1.82 8.24; Cu -1.26 -2.55 8.84; Cu 1.27 -2.55 8.84; Cu -5.05 -3.63 6.91; Cu -6.32 -4.13 -5.45; Cu -6.32 -4.72 4.96; Cu 6.32 3.37 -6.06; Cu -3.79 2.23 -8.30; Cu 3.79 2.23 -8.30; Cu -1.26 -5.27 -7.69; Cu 1.27 -5.27 -7.69; Cu -5.06 -3.06 -7.37; Cu 5.06 5.55 -5.75; Cu -1.26 -5.74 7.42; Cu 1.27 -5.74 7.42; Cu -2.53 4.45 -7.97; Cu 2.53 4.45 -7.97; Cu -2.53 0.25 -9.17; Cu 2.53 0.25 -9.17; Cu -1.26 -2.00 -9.25; Cu 1.27 -2.00 -9.25; Cu -5.06 -0.37 8.52; Cu -3.79 -2.55 8.83; Cu 3.79 -2.55 8.83; Cu -3.79 -5.27 -7.68; Cu -3.79 -5.74 7.42; Cu -3.79 -2.00 -9.25; Cu 3.79 -2.00 -9.25; Cu 5.06 4.01 7.94; Cu 0.00 -4.70 9.26; Cu 5.06 4.45 -7.97; Cu 5.06 0.25 -9.17; Cu 0.00 -4.30 -9.59; Cu 0.00 2.87 10.15; Cu -1.26 0.67 10.46; Cu 1.27 0.67 10.46; Cu 0.00 3.29 -10.07; Cu -2.53 -4.70 9.26; Cu 2.53 -4.70 9.26; Cu -2.53 -4.30 -9.59; Cu 2.53 -4.30 -9.59; Cu -2.53 2.87 10.15; Cu 2.53 2.87 10.15; Cu 0.00 -1.48 10.75; Cu -2.53 3.29 -10.07; Cu 2.53 3.29 -10.07; Cu -2.53 -1.47 10.75; Cu 2.53 -1.47 10.75; Cu -3.79 0.67 10.46; Cu 3.79 0.67 10.46; Cu -1.26 5.11 9.87; Cu 1.26 5.11 9.87; Cu -6.32 -5.27 -7.68; Cu -6.32 -5.74 7.42; Cu -1.26 -0.47 -11.31; Cu 1.27 -0.47 -11.31; Cu -1.26 5.46 -10.02; Cu 1.27 5.46 -10.02; Cu -5.06 -4.70 9.26; Cu 0.00 -2.64 -11.26; Cu -5.05 -4.30 -9.59; Cu 5.06 2.87 10.15; Cu 5.06 3.29 -10.07; Cu 3.79 5.11 9.87; Cu -1.26 -3.70 11.08; Cu 1.27 -3.70 11.08; Cu -2.53 -2.64 -11.26; Cu 2.53 -2.64 -11.26; Cu 0.00 1.63 -11.73; Cu -3.79 -0.47 -11.31; Cu 3.79 -0.47 -11.31; Cu -5.05 -1.47 10.75; Cu 3.79 5.46 -10.02; Cu -2.53 1.63 -11.73; Cu 2.53 1.63 -11.73; Cu -3.79 -3.69 11.08; Cu -5.05 -2.64 -11.26; Cu -1.26 3.93 12.03; Cu 1.27 3.93 12.03; Cu 6.32 5.11 9.87; Cu 5.06 1.63 -11.73; Cu 6.32 5.46 -10.02; Cu 3.79 3.93 12.03; Cu 0.00 -5.68 11.95; Cu -6.32 -3.69 11.08; Cu -2.53 -5.68 11.95; Cu 2.53 -5.68 11.95; Cu 6.32 3.93 12.03; Cu -5.05 -5.68 11.95"}, "run_times": ["relaxations with the learned potential PET-MAD, which propose the guest's sites, 3 runs (108 to 248 atoms): 161 to 327 s each on 16 vCPUs (AMD EPYC).", "r²SCAN relaxation, 4 runs (108 to 109 atoms): 95 to 590 s each on 8 vCPUs (AMD EPYC).", "r²SCAN single point, with a search for lower electronic states, in the DFT code (108 atoms): 354 s on 16 vCPUs (AMD EPYC).", "r²SCAN single point, with a search for lower electronic states, in the DFT code, 2 runs (108 to 248 atoms): 30 to 106 s each on one H200.", "PBEsol stresses of the perfect crystal, for its lattice, in the DFT code (1 atoms): 4 s on 16 vCPUs (AMD EPYC).", "PBEsol single point, with a search for lower electronic states, in the DFT code, 2 runs (108 atoms): 319 to 541 s each on 8 vCPUs (AMD EPYC).", "RPBE stresses of the perfect crystal, for its lattice, in the DFT code (1 atoms): 5 s on 16 vCPUs (AMD EPYC).", "RPBE single point, with a search for lower electronic states, in the DFT code, 2 runs (108 atoms): 466 to 658 s each on 8 vCPUs (AMD EPYC).", "r²SCAN relaxation, 9 runs (248 atoms): 228 to 538 s each on 16 vCPUs (AMD EPYC, AMD EPYC 9755, Intel Xeon).", "r²SCAN single point, with a search for lower electronic states, in the DFT code, 8 runs (248 atoms): 939 to 2,542 s each on 32 vCPUs (AMD EPYC, Intel Xeon).", "PBEsol single point, with a search for lower electronic states, in the DFT code (248 atoms): 2,601 s on 32 vCPUs (Intel Xeon).", "PBEsol single point, with a search for lower electronic states, in the DFT code, 2 runs (248 atoms): 46 to 56 s each on one H200.", "RPBE single point, with a search for lower electronic states, in the DFT code (248 atoms): 693 s on 32 vCPUs (AMD EPYC).", "RPBE single point, with a search for lower electronic states, in the DFT code, 2 runs (248 atoms): 44 to 61 s each on one H200.", "r²SCAN relaxation (248 atoms): 18 s on one H200.", "r²SCAN relaxation, 4 runs (248 to 249 atoms): 192 to 319 s each on 32 vCPUs (AMD EPYC, Intel Xeon).", "r²SCAN relaxation (248 atoms): 22 s on one H100.", "r²SCAN single point, with a search for lower electronic states, in the DFT code, 2 runs (248 atoms): 112 to 119 s each on one H100.", "PBEsol single point, with a search for lower electronic states, in the DFT code, 2 runs (248 atoms): 57 to 60 s each on one H100.", "RPBE single point, with a search for lower electronic states, in the DFT code, 2 runs (248 atoms): 63 to 67 s each on one H100."]}